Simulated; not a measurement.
{"material": "Fm-3m Cu(110) on P2₁/c La₂SiO₅(100)", "family": "metals on semiconductors and insulators", "design": {"substrate": "La2SiO5", "film": "Cu", "fit": 1}, "method": "One abrupt interface between two stoichiometric slabs in vacuum, at 0 K, with the film strained to the substrate. Indices are on the axes of each space group's standard setting. Each crystal was relaxed beforehand in r²SCAN+rVV10 in VASP. The learned potential PET-MAD ranked its faces and endings, and with D3 chose the arrangement, and but for magnetic metals and some other magnets set the film's thinning and inner displacements and each slab's far face, which DFT holds as they are. r²SCAN+rVV10 in our DFT code (PAW, 480 eV, dipole correction) relaxed up to 6 Å on each side of the interface, and the same atoms of each slab alone, for up to three pairs of endings. The values are those of the pair with the highest work of separation less the cost of its two cuts, which is the potential's less what the bare slabs gain in DFT. Band edges are those of the unstrained bulk crystals in HSE06, plus any spin–orbit shift from r²SCAN in VASP, lined up by the atoms' potentials in each slab's middle, and followed to the interface along any field there.", "check_against_measurements": {"summary": "The barriers were compared with published measurements on 249 pairs, whatever face was measured and with a pair's two barriers related by its measured gap, and were 0.45 eV off for electrons and 0.53 for holes (root mean square), with the largest misses on wide gaps. Their differences between two substrates under one metal beat predicting none, though for electrons only narrowly without the gaps of over 5 eV, but those between two metals on one substrate didn't: they were 0.44 eV off against 0.38, though 70% of those measured at 0.2 eV or more had the right sign. The works were compared with those of 62 pairs, mostly from liquid drops on ceramics or glass and then raised by 28% (the median by which the solid metals' calculated surface energies exceed their liquids' measured surface tensions), and were 0.76 J/m² too high on average, most of all on nitrides, SiC and diamond, and their differences were worse than predicting none (1.04 against 0.54 J/m²). The dipole is unchecked. Where two metals' barriers were calculated to differ by 0.65 eV or more, the measured difference was typically a third of that, so a ranking of metals is the calculation's, and may not hold in real contacts. The 25 electron barriers that were calculated at 0.6 eV or less, with 1.5 eV or more for holes, were 0.5 eV too low on average. About a fifth of the library was added after this comparison: most of its magnets, ordered alloys and semimetals, every crystal of over 24 atoms, and those with Pr, Nd or a noble gas. Eleven electron barriers with those metals, seven of them Cr's, were then 0.77 eV off, or 0.43 without Cr on BN, which was 2.2 eV too low. Three more were stopped unfinished.", "properties": {"electron barrier": {"bar": "missed, with an error in a change of substrate of 0.63 eV, against a bar of 0.40 and 1.31 for predicting no change", "least_change_taken_as_resolved": "0.65 eV"}, "hole barrier": {"bar": "missed, with an error in a change of substrate of 0.80 eV, against a bar of 0.40 and 1.71 for predicting no change", "least_change_taken_as_resolved": "0.8 eV"}}, "failed": {"a barrier's change between two metals on one substrate": "an error of 0.44 eV, against a bar of 0.40 and 0.38 for predicting no change", "work of separation": "an error in a change of 1.04 J/m², against a bar of 0.45 and 0.54 for predicting no change"}}, "known_limit": "Against measurements of liquid metals on crystals with a gap, this method's works of separation did worse than predicting no change. They are those of ideal, clean faces, and can be many times the measured ones, above all on diamond, SiC and nitrides.", "warnings": ["Only those faces of La₂SiO₅ that have small cells were tried, so it may have one of lower energy.", "Nothing tests how far the two crystals would react in time, or whether this interface could be grown. Other faces, endings or oxygen contents can give very different values."], "substrate": {"formula": "La2SiO5", "space_group": "P2_1/c", "lattice_lengths_A": [9.279, 7.502, 7.012], "face": "(100)", "cells_in_the_ending": 1, "outer_planes_before_relaxing": "La₂O₂, O₂ at 0.4 Å, Si₂O₂ at 1.0 Å, O₄ at 2.6 Å", "on_the_relaxed_bare_face": "each element's outermost atom lies at a depth of 0.0 Å for O, 0.1 Å for La and 0.6 Å for Si", "hse06_gap_eV": 6.24, "r2scan_rvv10_gap_without_spin_orbit_coupling_eV": 5.07, "spin_orbit_coupling_included": true, "bare_ionisation_energy_eV": 6.05, "bare_electron_affinity_eV": -0.2}, "film": {"formula": "Cu", "space_group": "Fm-3m", "lattice_lengths_A": [3.569, 3.569, 3.569], "face": "(110)", "cells_in_the_ending": 1, "outer_planes_before_relaxing": "Cu, Cu at 1.3 Å, Cu at 2.5 Å", "note": "The lattice lengths are the unstrained crystal's, and the bare levels the strained film's.", "bare_work_function_eV": 4.55}, "fit": "6 cells of Cu(110) on 1 of La₂SiO₅(100), with [001] along [001], in 52.6 Å² and 156 atoms; the film is strained by −0.9% and −1.8% in the plane and +1.4% along its normal", "values": {"electron_barrier_eV": 2.3, "hole_barrier_eV": 3.94, "work_of_separation_J_per_m2": 1.11, "shortest_distance_across_A": 2.13, "interface_dipole_eV": 2.45}, "standard_errors": {}, "definitions": {"electron_barrier_eV": "The substrate's conduction edge less the Fermi level.", "hole_barrier_eV": "The Fermi level less the substrate's valence edge.", "work_of_separation_J_per_m2": "The energy to part the interface into two relaxed slabs, with the film still strained.", "shortest_distance_across_A": "The shortest distance between an atom of the substrate and one of the film.", "interface_dipole_eV": "How far joining raises the film's levels against the substrate's, from where a common vacuum level puts them."}, "search": ["the learned potential PET-MAD, with D3's dispersion, relaxed 32 placings, and has a work of separation of 1.31 J/m² for this one", "La₂SiO₅ ends, before relaxing and in one cell of its face, in La₂O₂, O₂ at 0.4 Å, Si₂O₂ at 1.0 Å, O₄ at 2.6 Å"], "other_endings": [], "bonding": "shortest distance across 2.13 Å (Cu–O, the film's atom first); contacts within 1.17 times their covalent radii and 0.7 Å of both atoms' shortest: Cu–O 7.6 per nm² at 2.13–2.16 Å, Cu–La 3.8 per nm² at 2.79 Å", "structure": {"cell_A": [[7.012, 0.0, 0.0], [0.0, 7.502, 0.0], [0.0, 0.0, 51.2]], "symbols": "O O La La O O Si Si O O O O O O La La La La O O O O O O Si Si O O La La O O O O La La O O Si Si O O O O O O La La La La O O O O O O Si Si O O La La O O O O La La O O Si Si O O O O O O La La La La O O O O O O Si Si O O La La O O Cu Cu Cu Cu Cu Cu Cu Cu Cu Cu Cu Cu Cu Cu Cu Cu Cu Cu Cu Cu Cu Cu Cu Cu Cu Cu Cu Cu Cu Cu Cu Cu Cu Cu Cu Cu Cu Cu Cu Cu Cu Cu Cu Cu Cu Cu Cu Cu Cu Cu Cu Cu Cu Cu Cu Cu Cu Cu Cu Cu", "substrate_atoms": 96, "positions_from_the_learned_potential_A": [[3.19, 2.06, 6.83], [6.69, 1.68, 6.84], [3.08, 4.42, 6.8], [6.58, 6.83, 6.8], [5.38, 4.18, 6.78], [1.88, 7.06, 6.78], [3.0, 0.57, 7.42], [6.5, 3.17, 7.42], [0.81, 4.18, 7.45], [4.32, 7.07, 7.45], [2.75, 0.82, 9.06], [6.26, 2.93, 9.06], [3.13, 4.63, 9.05], [6.64, 6.61, 9.05], [0.79, 4.69, 9.94], [4.3, 6.56, 9.94], [4.02, 2.74, 10.18], [0.52, 1.01, 10.18], [1.76, 2.82, 11.07], [5.26, 0.93, 11.07], [2.02, 6.49, 11.14], [5.53, 4.76, 11.14], [4.12, 3.22, 12.65], [0.61, 0.53, 12.65], [1.83, 6.92, 12.7], [5.33, 4.34, 12.7], [6.6, 3.47, 13.28], [3.09, 0.28, 13.28], [1.92, 2.6, 13.49], [5.43, 1.15, 13.49], [1.59, 5.65, 13.65], [5.09, 5.61, 13.65], [0.29, 1.86, 15.28], [3.79, 1.89, 15.28], [6.96, 4.91, 15.44], [3.46, 6.35, 15.44], [2.29, 4.03, 15.66], [5.79, 7.22, 15.66], [0.05, 0.58, 16.24], [3.55, 3.17, 16.24], [4.77, 4.28, 16.29], [1.26, 6.97, 16.29], [6.86, 0.99, 17.82], [3.36, 2.76, 17.82], [0.12, 4.7, 17.87], [3.62, 6.55, 17.87], [4.86, 4.69, 18.76], [1.36, 6.57, 18.76], [1.06, 2.82, 18.97], [4.57, 0.94, 18.97], [5.81, 2.8, 19.86], [2.3, 0.95, 19.86], [6.07, 6.51, 19.92], [2.57, 4.74, 19.92], [1.16, 3.22, 21.44], [4.66, 0.53, 21.44], [5.88, 6.92, 21.49], [2.37, 4.34, 21.49], [3.64, 3.47, 22.07], [0.13, 0.28, 22.07], [5.97, 2.6, 22.29], [2.47, 1.15, 22.29], [5.64, 5.65, 22.45], [2.13, 5.61, 22.45], [4.34, 1.86, 24.08], [0.83, 1.89, 24.08], [4.0, 4.91, 24.24], [0.5, 6.35, 24.24], [6.34, 4.03, 24.46], [2.83, 7.22, 24.46], [4.1, 0.58, 25.03], [0.59, 3.17, 25.03], [1.8, 4.28, 25.08], [5.31, 6.97, 25.08], [3.9, 0.99, 26.61], [0.4, 2.76, 26.61], [4.17, 4.7, 26.67], [0.66, 6.55, 26.67], [1.9, 4.73, 27.54], [5.41, 6.52, 27.54], [5.13, 2.82, 27.79], [1.62, 0.93, 27.78], [2.79, 2.83, 28.63], [6.3, 0.92, 28.63], [3.19, 6.6, 28.77], [6.7, 4.66, 28.77], [5.1, 3.33, 30.25], [1.6, 0.43, 30.25], [2.9, 6.93, 30.38], [6.41, 4.32, 30.38], [0.5, 3.26, 31.0], [4.01, 0.49, 31.0], [2.84, 2.94, 30.95], [6.35, 0.8, 30.95], [2.85, 5.52, 31.16], [6.36, 5.74, 31.16], [2.24, 6.88, 44.42], [0.49, 5.63, 43.25], [2.24, 6.88, 41.95], [0.49, 5.63, 40.69], [2.24, 6.88, 39.44], [0.49, 5.64, 38.15], [2.26, 6.87, 36.92], [0.49, 5.65, 35.58], [2.28, 6.83, 34.39], [0.4, 5.69, 32.97], [5.74, 6.88, 44.42], [3.99, 5.63, 43.25], [5.75, 6.88, 41.95], [3.99, 5.63, 40.69], [5.75, 6.88, 39.44], [3.99, 5.62, 38.15], [5.73, 6.87, 36.9], [4.0, 5.6, 35.58], [5.69, 6.87, 34.32], [3.9, 5.57, 32.97], [2.24, 1.88, 44.42], [0.49, 0.63, 43.25], [2.24, 1.88, 41.95], [0.49, 0.63, 40.69], [2.24, 1.88, 39.44], [0.49, 0.62, 38.2], [2.24, 1.88, 36.94], [0.5, 0.62, 35.76], [2.27, 1.92, 34.4], [0.59, 0.62, 33.4], [5.74, 1.88, 44.42], [3.99, 0.63, 43.25], [5.75, 1.88, 41.95], [3.99, 0.63, 40.69], [5.75, 1.88, 39.44], [4.0, 0.63, 38.16], [5.75, 1.88, 36.94], [3.99, 0.63, 35.61], [5.77, 1.83, 34.4], [3.92, 0.64, 33.1], [2.24, 4.38, 44.42], [0.49, 3.13, 43.25], [2.24, 4.38, 41.95], [0.49, 3.13, 40.69], [2.24, 4.38, 39.44], [0.49, 3.13, 38.16], [2.22, 4.39, 36.9], [0.48, 3.13, 35.61], [2.18, 4.38, 34.32], [0.41, 3.11, 33.09], [5.74, 4.38, 44.42], [3.99, 3.13, 43.25], [5.75, 4.38, 41.95], [3.99, 3.13, 40.69], [5.75, 4.38, 39.44], [3.99, 3.13, 38.2], [5.77, 4.39, 36.92], [4.0, 3.14, 35.76], [5.78, 4.43, 34.38], [4.1, 3.14, 33.4]], "relaxed_positions_A": [[3.19, 2.06, 6.83], [6.69, 1.68, 6.84], [3.08, 4.42, 6.8], [6.58, 6.83, 6.8], [5.38, 4.18, 6.78], [1.88, 7.06, 6.78], [3.0, 0.57, 7.42], [6.5, 3.17, 7.42], [0.81, 4.18, 7.45], [4.32, 7.07, 7.45], [2.75, 0.82, 9.06], [6.26, 2.93, 9.06], [3.13, 4.63, 9.05], [6.64, 6.61, 9.05], [0.79, 4.69, 9.94], [4.3, 6.56, 9.94], [4.02, 2.74, 10.18], [0.52, 1.01, 10.18], [1.76, 2.82, 11.07], [5.26, 0.93, 11.07], [2.02, 6.49, 11.14], [5.53, 4.76, 11.14], [4.12, 3.22, 12.65], [0.61, 0.53, 12.65], [1.83, 6.92, 12.7], [5.33, 4.34, 12.7], [6.6, 3.47, 13.28], [3.09, 0.28, 13.28], [1.92, 2.6, 13.49], [5.43, 1.15, 13.49], [1.59, 5.65, 13.65], [5.09, 5.61, 13.65], [0.29, 1.86, 15.28], [3.79, 1.89, 15.28], [6.96, 4.91, 15.44], [3.46, 6.35, 15.44], [2.29, 4.03, 15.66], [5.79, 7.22, 15.66], [0.05, 0.58, 16.24], [3.55, 3.17, 16.24], [4.77, 4.28, 16.29], [1.26, 6.97, 16.29], [6.86, 0.99, 17.82], [3.36, 2.76, 17.82], [0.12, 4.7, 17.87], [3.62, 6.55, 17.87], [4.86, 4.69, 18.76], [1.36, 6.57, 18.76], [1.06, 2.82, 18.97], [4.57, 0.94, 18.97], [5.81, 2.8, 19.86], [2.3, 0.95, 19.86], [6.07, 6.51, 19.92], [2.57, 4.74, 19.92], [1.16, 3.22, 21.44], [4.66, 0.53, 21.44], [5.88, 6.92, 21.49], [2.37, 4.34, 21.49], [3.64, 3.47, 22.07], [0.13, 0.28, 22.07], [5.97, 2.6, 22.29], [2.47, 1.15, 22.29], [5.64, 5.65, 22.45], [2.13, 5.61, 22.45], [4.34, 1.86, 24.08], [0.83, 1.89, 24.08], [4.0, 4.91, 24.24], [0.5, 6.35, 24.24], [6.34, 4.03, 24.46], [2.83, 7.22, 24.46], [4.1, 0.58, 25.03], [0.59, 3.17, 25.03], [1.8, 4.28, 25.08], [5.31, 6.97, 25.08], [3.91, 0.99, 26.61], [0.4, 2.76, 26.61], [4.17, 4.69, 26.67], [0.67, 6.56, 26.67], [1.91, 4.73, 27.53], [5.41, 6.53, 27.53], [5.13, 2.82, 27.8], [1.63, 0.93, 27.8], [2.8, 2.84, 28.63], [6.31, 0.92, 28.63], [3.21, 6.59, 28.77], [6.71, 4.67, 28.77], [5.11, 3.34, 30.25], [1.61, 0.41, 30.25], [2.92, 6.92, 30.38], [6.43, 4.33, 30.38], [0.51, 3.27, 31.02], [4.02, 0.48, 31.02], [2.86, 2.97, 30.96], [6.37, 0.78, 30.96], [2.87, 5.51, 31.16], [6.38, 5.74, 31.16], [2.22, 6.87, 44.57], [0.47, 5.63, 43.41], [2.22, 6.88, 42.11], [0.47, 5.63, 40.85], [2.22, 6.88, 39.6], [0.47, 5.63, 38.28], [2.24, 6.87, 37.02], [0.46, 5.65, 35.66], [2.25, 6.83, 34.44], [0.37, 5.69, 33.03], [5.73, 6.87, 44.57], [3.98, 5.63, 43.41], [5.73, 6.88, 42.11], [3.98, 5.63, 40.85], [5.73, 6.88, 39.6], [3.98, 5.62, 38.28], [5.71, 6.87, 37.01], [3.97, 5.6, 35.66], [5.66, 6.87, 34.39], [3.88, 5.57, 33.03], [2.22, 1.87, 44.57], [0.47, 0.62, 43.41], [2.22, 1.88, 42.11], [0.47, 0.63, 40.85], [2.22, 1.88, 39.6], [0.47, 0.62, 38.33], [2.22, 1.88, 37.04], [0.47, 0.62, 35.85], [2.24, 1.91, 34.48], [0.54, 0.62, 33.49], [5.73, 1.87, 44.57], [3.98, 0.62, 43.41], [5.73, 1.88, 42.11], [3.98, 0.63, 40.85], [5.73, 1.88, 39.6], [3.98, 0.62, 38.29], [5.73, 1.88, 37.04], [3.96, 0.62, 35.7], [5.74, 1.84, 34.48], [3.91, 0.64, 33.16], [2.22, 4.37, 44.57], [0.47, 3.13, 43.41], [2.22, 4.38, 42.11], [0.47, 3.13, 40.85], [2.22, 4.38, 39.6], [0.47, 3.13, 38.29], [2.2, 4.39, 37.01], [0.46, 3.13, 35.7], [2.15, 4.38, 34.39], [0.4, 3.11, 33.16], [5.73, 4.37, 44.57], [3.98, 3.13, 43.41], [5.73, 4.38, 42.11], [3.98, 3.13, 40.85], [5.73, 4.38, 39.6], [3.98, 3.13, 38.33], [5.75, 4.39, 37.02], [3.98, 3.14, 35.85], [5.75, 4.42, 34.44], [4.05, 3.13, 33.49]], "largest_force_eV_per_A": 0.06}, "run_times": ["structure search with the learned potential PET-MAD and D3 (156 atoms): 306 s on 16 vCPUs (Intel Xeon).", "r²SCAN+rVV10 potentials and edges of a bulk crystal in our DFT code (32 atoms): 19 s on 16 vCPUs (Intel Xeon).", "HSE06 band edges of a bulk crystal in our DFT code (32 atoms): 12 s on 60 vCPUs (AMD EPYC).", "r²SCAN+rVV10 relaxation of a slab in our DFT code, 3 runs (60 to 156 atoms): 130 to 881 s each on 16 vCPUs (AMD EPYC).", "r²SCAN+rVV10 single point of a slab in our DFT code, 3 runs (60 to 156 atoms): 53 to 635 s each on 16 vCPUs (AMD EPYC, Intel Xeon)."]}